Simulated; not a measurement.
{"series": "Reactions of Al(CH3)3 in the gas: abstraction at C–H", "what_changes": "the other molecule", "about": "These values are gathered from the members' own records, and the series may have further members that aren't given here. A pair of members is compared in the methods that have both. The methods disagree on it if two put it in opposite orders, each by more than any stated margin, and it's otherwise too close to tell if one is within that margin. Signs are counted likewise. A percentage is null where the mean size is within the margin. Agreement between methods doesn't show that they're right.", "quantities": [{"quantity": "the reaction's enthalpy at 298 K, in kJ/mol", "methods_and_checks": ["Single points in def2-TZVPD in PySCF, on ωB97X-D3(BJ) structures (or in a few cases ωB97X-V's) that the learned potential OrbMol-v2 proposed, with harmonic thermal terms. Each is one reaction of free molecules in the gas, which was listed by rule, and the pair may react faster in another way. Against measurements on small molecules, ωB97M-V missed three of our five marks. Its reaction enthalpies are off by 7 kJ/mol on average (8%) in 27 cases with no transition metal, which passed, and by 20 (24%) in 14 with one, which missed. Its 16 rates of abstraction are off threefold on average, which passed. Its 12 other rates are off twentyfold, and their changes between like cases by 106%, which missed. The worst are its only two of transition metals: Ti(NMe2)4 with NH3 is ten million times too slow, for no known reason, and Fe(CO)4 with H2, which changes spin, 20,000 times too fast. Its 20 activation energies are off by 7 kJ/mol (42%), which missed. In that order CCSD(T), which lacks that Ti case, is off by 6%, 16%, elevenfold, eightfold and 21%. Four more cases have no calculated rate. Nearly all the rates are of silanes and germanes, and none is of Mo, W, Ru, Rh or Ir, nor of an exchange between centres, a silylation, an addition to an oxo or a transfer of O."], "members": [{"member": "Al(CH3)3 + Br → Al(CH2)(CH3)2 + HBr", "note": "Its own record has doubts.", "ωB97M-V": 52.4, "PW6B95-D3(BJ)": 47.4, "PBE0-D3(BJ)": 41.6, "r²SCAN-D4": 29.0}, {"member": "Al(CH3)3 + CF3 → Al(CH2)(CH3)2 + CHF3", "ωB97M-V": -34.5, "PW6B95-D3(BJ)": -26.6, "PBE0-D3(BJ)": -26.0, "r²SCAN-D4": -26.4}, {"member": "Al(CH3)3 + CH3 → Al(CH2)(CH3)2 + CH4", "ωB97M-V": -28.1, "PW6B95-D3(BJ)": -30.2, "PBE0-D3(BJ)": -27.2, "r²SCAN-D4": -25.9}, {"member": "Al(CH3)3 + Cl → Al(CH2)(CH3)2 + HCl", "note": "Its own record has doubts.", "ωB97M-V": -20.6, "PW6B95-D3(BJ)": -19.7, "PBE0-D3(BJ)": -23.7, "r²SCAN-D4": -34.0}, {"member": "Al(CH3)3 + F → Al(CH2)(CH3)2 + HF", "note": "Its own record has doubts.", "ωB97M-V": -150.0, "PW6B95-D3(BJ)": -149.4, "PBE0-D3(BJ)": -149.7, "r²SCAN-D4": -161.2}, {"member": "Al(CH3)3 + H → Al(CH2)(CH3)2 + H2", "ωB97M-V": -20.5, "PW6B95-D3(BJ)": -22.0, "PBE0-D3(BJ)": -16.0, "r²SCAN-D4": -34.7}, {"member": "Al(CH3)3 + NH2 → Al(CH2)(CH3)2 + NH3", "note": "Its own record has doubts.", "ωB97M-V": -36.5, "PW6B95-D3(BJ)": -35.2, "PBE0-D3(BJ)": -35.7, "r²SCAN-D4": -36.1}, {"member": "Al(CH3)3 + O → Al(CH2)(CH3)2 + OH (O as a triplet)", "note": "Its own record has doubts.", "ωB97M-V": -19.1, "PW6B95-D3(BJ)": -17.0, "PBE0-D3(BJ)": -23.6, "r²SCAN-D4": -40.8}, {"member": "Al(CH3)3 + OH → Al(CH2)(CH3)2 + H2O", "note": "Its own record has doubts.", "ωB97M-V": -79.0, "PW6B95-D3(BJ)": -77.4, "PBE0-D3(BJ)": -78.9, "r²SCAN-D4": -84.3}], "agreement": {"margin": 4.0, "all methods": {"on_each_member's_sign": {"agree": 9, "disagree": 0}, "on_each_pair's_order": {"agree": 22, "disagree": 8, "too_close_to_tell": 6}}, "PW6B95-D3(BJ) against ωB97M-V": {"on_each_member's_sign": {"agree": 9, "disagree": 0}, "on_each_pair's_order": {"agree": 31, "disagree": 0, "too_close_to_tell": 5}, "mean_difference": 0.644, "mean_absolute_difference_as_percent_of_the_mean_size": 5.2, "mean_absolute_difference_in_changes_between_members_as_percent_of_their_mean_size": 6.9}, "PBE0-D3(BJ) against ωB97M-V": {"on_each_member's_sign": {"agree": 9, "disagree": 0}, "on_each_pair's_order": {"agree": 27, "disagree": 0, "too_close_to_tell": 9}, "mean_difference": -0.367, "mean_absolute_difference_as_percent_of_the_mean_size": 7.6, "mean_absolute_difference_in_changes_between_members_as_percent_of_their_mean_size": 10.9}, "r²SCAN-D4 against ωB97M-V": {"on_each_member's_sign": {"agree": 9, "disagree": 0}, "on_each_pair's_order": {"agree": 22, "disagree": 7, "too_close_to_tell": 7}, "mean_difference": -8.72, "mean_absolute_difference_as_percent_of_the_mean_size": 22.7, "mean_absolute_difference_in_changes_between_members_as_percent_of_their_mean_size": 22.7}}}, {"quantity": "the enthalpy of the fastest path's highest saddle over the free reactants at 298 K, in kJ/mol", "methods_and_checks": ["Single points in def2-TZVPD in PySCF, on ωB97X-D3(BJ) structures (or in a few cases ωB97X-V's) that the learned potential OrbMol-v2 proposed, with harmonic thermal terms. Each is one reaction of free molecules in the gas, which was listed by rule, and the pair may react faster in another way. Against measurements on small molecules, ωB97M-V missed three of our five marks. Its reaction enthalpies are off by 7 kJ/mol on average (8%) in 27 cases with no transition metal, which passed, and by 20 (24%) in 14 with one, which missed. Its 16 rates of abstraction are off threefold on average, which passed. Its 12 other rates are off twentyfold, and their changes between like cases by 106%, which missed. The worst are its only two of transition metals: Ti(NMe2)4 with NH3 is ten million times too slow, for no known reason, and Fe(CO)4 with H2, which changes spin, 20,000 times too fast. Its 20 activation energies are off by 7 kJ/mol (42%), which missed. In that order CCSD(T), which lacks that Ti case, is off by 6%, 16%, elevenfold, eightfold and 21%. Four more cases have no calculated rate. Nearly all the rates are of silanes and germanes, and none is of Mo, W, Ru, Rh or Ir, nor of an exchange between centres, a silylation, an addition to an oxo or a transfer of O."], "members": [{"member": "Al(CH3)3 + CF3 → Al(CH2)(CH3)2 + CHF3", "ωB97M-V": 25.3, "PW6B95-D3(BJ)": 24.4, "PBE0-D3(BJ)": 20.6, "r²SCAN-D4": 12.8}, {"member": "Al(CH3)3 + CH3 → Al(CH2)(CH3)2 + CH4", "ωB97M-V": 46.2, "PW6B95-D3(BJ)": 35.1, "PBE0-D3(BJ)": 30.3, "r²SCAN-D4": 30.3}, {"member": "Al(CH3)3 + Cl → Al(CH2)(CH3)2 + HCl", "note": "Its own record has doubts.", "ωB97M-V": -41.7, "PW6B95-D3(BJ)": -42.0, "PBE0-D3(BJ)": -49.0, "r²SCAN-D4": -60.3}, {"member": "Al(CH3)3 + H → Al(CH2)(CH3)2 + H2", "ωB97M-V": 28.5, "PW6B95-D3(BJ)": 19.5, "PBE0-D3(BJ)": 15.7, "r²SCAN-D4": -0.6}, {"member": "Al(CH3)3 + NH2 → Al(CH2)(CH3)2 + NH3", "note": "Its own record has doubts.", "ωB97M-V": -32.3, "PW6B95-D3(BJ)": -37.0, "PBE0-D3(BJ)": -47.1, "r²SCAN-D4": -57.1}, {"member": "Al(CH3)3 + O → Al(CH2)(CH3)2 + OH (O as a triplet)", "note": "Its own record has doubts.", "ωB97M-V": -106.8, "PW6B95-D3(BJ)": -113.6, "PBE0-D3(BJ)": -120.3, "r²SCAN-D4": -155.0}, {"member": "Al(CH3)3 + OH → Al(CH2)(CH3)2 + H2O", "note": "Its own record has doubts.", "ωB97M-V": -102.6, "PW6B95-D3(BJ)": -104.1, "PBE0-D3(BJ)": -113.2, "r²SCAN-D4": -130.1}], "agreement": {"margin": 4.0, "all methods": {"on_each_member's_sign": {"agree": 6, "disagree": 0, "too_close_to_tell": 1}, "on_each_pair's_order": {"agree": 19, "disagree": 0, "too_close_to_tell": 2}}, "PW6B95-D3(BJ) against ωB97M-V": {"on_each_member's_sign": {"agree": 7, "disagree": 0}, "on_each_pair's_order": {"agree": 20, "disagree": 0, "too_close_to_tell": 1}, "mean_difference": -4.9, "mean_absolute_difference_as_percent_of_the_mean_size": 8.9, "mean_absolute_difference_in_changes_between_members_as_percent_of_their_mean_size": 6.8}, "PBE0-D3(BJ) against ωB97M-V": {"on_each_member's_sign": {"agree": 7, "disagree": 0}, "on_each_pair's_order": {"agree": 19, "disagree": 0, "too_close_to_tell": 2}, "mean_difference": -11.4, "mean_absolute_difference_as_percent_of_the_mean_size": 20.8, "mean_absolute_difference_in_changes_between_members_as_percent_of_their_mean_size": 6.5}, "r²SCAN-D4 against ωB97M-V": {"on_each_member's_sign": {"agree": 6, "disagree": 0, "too_close_to_tell": 1}, "on_each_pair's_order": {"agree": 19, "disagree": 0, "too_close_to_tell": 2}, "mean_difference": -25.2, "mean_absolute_difference_as_percent_of_the_mean_size": 46.1, "mean_absolute_difference_in_changes_between_members_as_percent_of_their_mean_size": 18.1}}}]}